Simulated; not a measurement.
{"formula": "BaSnSi2O6", "space_group": "Cmcm", "property": "dielectric response", "method": {"name": "r²SCAN perturbation theory, at 0 K", "program": "dft", "known_error": "In our tests against measurements, in r²SCAN, electronic permittivities of main-group and closed-shell compounds were typically 4% too high (65 crystals), and static ones under 20 were 4% off (85, mostly measured at room temperature)."}, "notes": ["The indices and the reflectance, at normal incidence, hold well below the gap and above the vibrations, and the polarisability is by Clausius and Mossotti's relation. A single permittivity is a mean over directions, and the single index and the reflectance follow from the mean electronic permittivity. The principal indices are listed lowest first, and the birefringence is their spread.", "Tensors have x along a and y in the plane of a and b, and a Born tensor is that of the atom at its site's listed position, with a row for each direction of the field. An element's sites are numbered in the structure's order.", "The listed frequencies are harmonic, at Γ and transverse, with each degenerate set given once. Stability away from Γ wasn't calculated.", "The values leave out spin–orbit coupling.", "The remaining notes are on the crystal's structure and ground state.", "The gap in r²SCAN is typically 20 to 30% too narrow, by our tests."], "values": {"static_permittivity": 9.22, "electronic_permittivity": 3.27, "ionic_permittivity": 5.94, "refractive_index": 1.81, "principal_refractive_indices": [1.769, 1.828, 1.831], "birefringence": 0.063, "reflectance_below_the_gap": 0.083, "electronic_polarisability_Å3_per_formula_unit": 15.6, "static_permittivity_tensor": [[10.4, 0, 0], [0, 7.29, 0], [0, 0, 9.99]], "electronic_permittivity_tensor": [[3.34, 0, 0], [0, 3.13, 0], [0, 0, 3.35]], "born_charges_e": [{"site": "Ba", "mean": 2.78, "tensor": [[2.46, 0, 0], [0, 3.05, 0], [0, 0, 2.83]]}, {"site": "Sn", "mean": 2.73, "tensor": [[3.33, 0, 0], [0, 1.84, 0], [0, 0, 3.01]]}, {"site": "Si", "mean": 3.32, "tensor": [[3.57, 0, 0], [0, 2.93, -0.12], [0, -0.35, 3.47]]}, {"site": "O1", "mean": -1.89, "tensor": [[-1.49, 0, 0], [0, -2.92, -0.02], [0, 0.12, -1.26]]}, {"site": "O2", "mean": -2.06, "tensor": [[-1.58, 0, 0], [0, -1.16, 0], [0, 0, -3.44]]}, {"site": "O3", "mean": -2.05, "tensor": [[-2.47, 0.24, -0.53], [0.11, -1.67, 0.18], [-0.58, 0.24, -2.02]]}], "infrared_active_frequencies_cm-1": [90, 99, 102, 114, 132, 137, 185, 201, 206, 230, 270, 373, 398, 429, 431, 463, 481, 502, 647, 876, 945, 947, 1022, 1128, 1150], "permittivity_that_each_adds": [0.05, 0.25, 0.02, 0.43, 0.3, 0.63, 1.02, 0.89, 0.27, 0.46, 0.05, 0.12, 0.01, 0.04, 0.37, 0.14, 0.08, 0.29, 0.03, 0.11, 0.24, 0.01, 0.08, 0.01, 0.07], "other_optical_frequencies_cm-1": [72, 79, 92, 96, 123, 123, 134, 135, 167, 190, 218, 239, 330, 336, 341, 357, 360, 366, 387, 424, 425, 436, 473, 583, 649, 763, 915, 927, 930, 950, 965, 1056], "highest_polar_longitudinal_frequency_cm-1": 1193}, "structure": {"cell": {"a": 5.435, "b": 15.449, "c": 7.205}, "sites": [["Ba", "4c", 0, 0.2851, 0.25], ["Sn", "4c", 0, 0.5792, 0.25], ["Si", "8f", 0, 0.104, 0.5268], ["O", "4a", 0, 0, 0], ["O", "4c", 0, 0.8727, 0.25], ["O", "16h", 0.2463, 0.147, 0.057]], "relaxed_in": "r²SCAN", "starting_structure": "a guess, made by putting other elements into another crystal's structure, and relaxing or resizing it with learned potentials"}, "ground_state": {"method": "r²SCAN", "program": "dft", "energy_above_hull_meV_per_atom": 1, "magnetic_order": "none"}, "notes_on_the_results": {"notes": ["Of the 5.94 that the ions add to the mean permittivity, 1.02 comes from the vibration at 185 cm⁻¹ (kinetic energy 37% O, 35% Sn and 28% Si), 0.89 from that at 201 cm⁻¹ (80% O and 17% Sn) and 0.63 from that at 137 cm⁻¹ (63% Ba, 21% Sn and 12% O). The lowest vibration that adds 0.1 or more is at 99 cm⁻¹ (62% Ba and 29% Sn), and adds 0.25. The polar vibrations' mean frequency, weighted by what each adds and taken over inverse squares, is 179 cm⁻¹.", "The lowest optical vibration's kinetic energy is 44% Sn, 23% Ba, 21% O and 11% Si, and the highest one's 82% O and 18% Si.", "The structure's symmetry forbids piezoelectricity."]}, "run_times": {"this_property": ["r²SCAN DFPT Γ-point phonons, permittivity and Born charges with their ground state (20 atoms, 36 k-points, further k-points of its own for the field's response): 34 s on 16 vCPUs (AMD EPYC)."]}}